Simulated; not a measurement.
{"material": "P-3m1 BaMg₂P₂(0001) on Cm ScAl₃N₄(010) [wurtzite (11-20)]", "family": "junctions of semiconductors and insulators", "design": {"substrate": "ScAl3N4", "film": "BaMg2P2", "fit": 1}, "method": "One abrupt interface between two stoichiometric slabs in vacuum, at 0 K, with the film strained to the substrate. Indices are on the axes of each space group's standard setting. Each crystal was relaxed beforehand in r²SCAN+rVV10 in VASP. The learned potential PET-MAD ranked its faces and endings, and with D3 chose the arrangement, and but for magnetic metals and some other magnets set the film's thinning and inner displacements and each slab's far face, which DFT holds as they are. r²SCAN+rVV10 in our DFT code (PAW, 480 eV, dipole correction) relaxed up to 6 Å on each side of the interface, and the same atoms of each slab alone, for up to three pairs of endings. The values are those of the pair with the highest work of separation less the cost of its two cuts, which is the potential's less what the bare slabs gain in DFT. Band edges are those of the unstrained bulk crystals in HSE06, plus any spin–orbit shift from r²SCAN in VASP, lined up by the atoms' potentials in each slab's middle, and followed to the interface along any field there.", "check_against_measurements": {"summary": "The valence offsets were compared with published measurements on 103 pairs, whatever face was measured, and the conduction offsets on 40, many of them derived from measured gaps. They were 0.91 and 0.93 eV off (root mean square). Half of the valence offsets were within 0.38 eV, but 19 missed by over 1 eV, and the worst by 3.9 eV. Sorted afterwards, those with a face that is said to be made neutral by a partly filled plane, or with a warning of a field, did no better than predicting no change, and those with a gap of over 6 eV were about 1.2 eV off. The work and the dipole are unchecked. About a fifth of the library was added after this comparison: most of its magnets, ordered alloys and semimetals, every crystal of over 24 atoms, and those with Pr, Nd or a noble gas.", "properties": {"valence offset": {"bar": "missed, with a mean error in a change of 0.92 eV, against a bar of 0.35 and 1.76 for predicting no change", "least_change_taken_as_resolved": "0.95 eV"}, "conduction offset": {"bar": "missed, with a mean error in a change of 0.70 eV, against a bar of 0.35 and 1.42 for predicting no change", "least_change_taken_as_resolved": "0.95 eV"}}}, "known_limit": "Our DFT code often warns that a k-mesh, which is shifted off Γ, lacks the crystal's symmetry. For 107 bulk crystals with that warning, the HSE06 gaps were within 0.1 eV of VASP's. Its effect on the slabs is untested.", "warnings": ["ScAl₃N₄ is a small ordered cell, which stands for a crystal whose mixed atoms are usually disordered. Its gap and band edges may differ from a random one's by a few tenths of an eV.", "Nothing tests how far the two crystals would react in time, or whether this interface could be grown. Other faces, endings or oxygen contents can give very different values."], "caution": "Some of these results are doubtful; see the notes after them.", "substrate": {"formula": "ScAl3N4", "space_group": "Cm", "lattice_lengths_A": [11.554, 3.202, 5.592], "face": "(010)", "cells_in_the_ending": 1, "outer_planes_before_relaxing": "ScAl₃N₄, ScAl₃N₄ at 1.6 Å", "on_the_relaxed_bare_face": "each element's outermost atom lies at a depth of 0.0 Å for Sc, 0.1 Å for N and 0.4 Å for Al", "hse06_gap_eV": 5.04, "r2scan_rvv10_gap_without_spin_orbit_coupling_eV": 4.23, "spin_orbit_coupling_included": false, "bare_ionisation_energy_eV": 6.02, "bare_electron_affinity_eV": 0.98}, "film": {"formula": "BaMg2P2", "space_group": "P-3m1", "lattice_lengths_A": [4.35, 4.35, 7.578], "face": "(0001)", "cells_in_the_ending": 1, "outer_planes_before_relaxing": "Mg, P at 0.8 Å, Ba at 2.9 Å", "on_the_relaxed_bare_face": "each element's outermost atom lies at a depth of 0.0 Å for Mg, 0.6 Å for P and 2.8 Å for Ba", "note": "The lattice lengths are the unstrained crystal's, and the bare levels the strained film's.", "hse06_gap_eV": 1.76, "r2scan_rvv10_gap_without_spin_orbit_coupling_eV": 1.44, "spin_orbit_coupling_included": true, "bare_ionisation_energy_eV": 4.32, "bare_electron_affinity_eV": 2.56}, "fit": "7 cells of BaMg₂P₂(0001) on 2 of ScAl₃N₄(010), with [1-540] along [001], in 113.1 Å² and 297 atoms; the film is strained by +1.4% and −2.8% in the plane and +0.5% along its normal", "values": {"valence_offset_eV": 1.24, "conduction_offset_eV": -2.05, "work_of_separation_J_per_m2": 1.69, "shortest_distance_across_A": 1.97, "interface_dipole_eV": -0.46, "alignment": "straddling (type I), with the lower conduction edge in BaMg₂P₂ and the higher valence edge in BaMg₂P₂"}, "standard_errors": {}, "definitions": {"valence_offset_eV": "The film's valence edge less the substrate's.", "conduction_offset_eV": "The film's conduction edge less the substrate's.", "work_of_separation_J_per_m2": "The energy to part the interface into two relaxed slabs, with the film still strained.", "shortest_distance_across_A": "The shortest distance between an atom of the substrate and one of the film.", "interface_dipole_eV": "How far joining raises the film's levels against the substrate's, from where a common vacuum level puts them."}, "search": ["the learned potential PET-MAD, with D3's dispersion, relaxed 32 placings, and has a work of separation of 1.72 J/m² for this one", "ScAl₃N₄ ends, before relaxing and in one cell of its face, in ScAl₃N₄, ScAl₃N₄ at 1.6 Å", "BaMg₂P₂ ends, before relaxing and in one cell of its face, in Mg, P at 0.8 Å, Ba at 2.9 Å", "ScAl₃N₄'s indices are on its ordered cell's axes, and its (010) is the (11-20) face of its parent wurtzite"], "other_endings": [], "bonding": "shortest distance across 1.97 Å (Mg–N, the film's atom first); contacts within 1.17 times their covalent radii and 0.7 Å of both atoms' shortest: Mg–N 6.2 per nm² at 1.97–2.09 Å, P–Al 3.5 per nm² at 2.56–2.67 Å, P–Sc 1.8 per nm² at 2.67–3.11 Å", "structure": {"cell_A": [[-11.184, 0.0, 0.0], [-5.592, -10.111, 0.0], [0.0, 0.0, 53.76]], "symbols": "Sc Al Al Al N N N N Sc Al Al Al N N N N Sc Al Al Al N N N N Sc Al Al Al N N N N Sc Al Al Al N N N N Sc Al Al Al N N N N Sc Al Al Al N N N N Sc Al Al Al N N N N Sc Al Al Al N N N N Sc Al Al Al N N N N Sc Al Al Al N N N N Sc Al Al Al N N N N Sc Al Al Al N N N N Sc Al Al Al N N N N Sc Al Al Al N N N N Sc Al Al Al N N N N Sc Al Al Al N N N N Sc Al Al Al N N N N Sc Al Al Al N N N N Sc Al Al Al N N N N Sc Al Al Al N N N N Sc Al Al Al N N N N Sc Al Al Al N N N N Sc Al Al Al N N N N Mg P Ba P Mg Mg P Ba P Mg Mg P Ba P Mg Mg P Ba P Mg Mg P Ba P Mg Mg P Ba P Mg Mg P Ba P Mg Mg P Ba P Mg Mg P Ba P Mg Mg P Ba P Mg Mg P Ba P Mg Mg P Ba P Mg Mg P Ba P Mg Mg P Ba P Mg Mg P Ba P Mg Mg P Ba P Mg Mg P Ba P Mg Mg P Ba P Mg Mg P Ba P Mg Mg P Ba P Mg Mg P Ba P Mg", "substrate_atoms": 192, "positions_from_the_learned_potential_A": [[-8.47, -5.12, 6.61], [-6.7, -7.4, 7.19], [-8.17, -9.98, 7.06], [-6.78, -2.45, 7.1], [-6.54, -5.64, 6.9], [-8.33, -8.18, 6.98], [-6.63, -0.71, 6.69], [-8.41, -3.18, 6.97], [-11.16, -0.05, 8.29], [-9.32, -2.51, 8.43], [-11.2, -5.01, 8.39], [-9.35, -7.56, 8.43], [-9.18, -0.6, 8.43], [-11.18, -3.05, 8.44], [-9.46, -5.7, 8.31], [-11.18, -8.08, 8.48], [-8.41, -5.07, 9.97], [-6.5, -7.5, 10.07], [-8.34, -10.08, 10.03], [-6.55, -2.51, 10.06], [-6.41, -5.59, 10.03], [-8.36, -8.1, 10.04], [-6.6, -0.63, 9.97], [-8.4, -2.99, 10.05], [-11.18, -0.0, 11.62], [-9.28, -2.43, 11.62], [-11.15, -5.0, 11.62], [-9.32, -7.57, 11.62], [-9.19, -0.53, 11.62], [-11.14, -3.04, 11.62], [-9.43, -5.7, 11.62], [-11.18, -8.03, 11.62], [-8.39, -5.06, 13.22], [-6.48, -7.49, 13.22], [-8.35, -10.06, 13.22], [-6.53, -2.51, 13.22], [-6.39, -5.58, 13.22], [-8.35, -8.1, 13.22], [-6.63, -0.64, 13.22], [-8.39, -2.98, 13.22], [-11.18, -0.0, 14.82], [-9.28, -2.43, 14.82], [-11.15, -5.0, 14.82], [-9.32, -7.57, 14.82], [-9.19, -0.53, 14.82], [-11.14, -3.04, 14.82], [-9.43, -5.7, 14.82], [-11.18, -8.03, 14.82], [-8.39, -5.06, 16.42], [-6.48, -7.49, 16.42], [-8.35, -10.06, 16.42], [-6.53, -2.51, 16.42], [-6.39, -5.58, 16.42], [-8.35, -8.1, 16.42], [-6.63, -0.64, 16.42], [-8.39, -2.98, 16.42], [-11.18, -0.0, 18.02], [-9.28, -2.43, 18.02], [-11.15, -5.0, 18.02], [-9.32, -7.57, 18.02], [-9.19, -0.53, 18.02], [-11.14, -3.04, 18.02], [-9.43, -5.7, 18.02], [-11.18, -8.03, 18.02], [-8.39, -5.06, 19.64], [-6.49, -7.49, 19.6], [-8.33, -10.09, 19.62], [-6.53, -2.5, 19.58], [-6.4, -5.59, 19.61], [-8.35, -8.12, 19.6], [-6.63, -0.63, 19.63], [-8.39, -2.98, 19.6], [-5.63, -10.11, 21.34], [-9.31, -2.43, 21.14], [-11.15, -5.05, 21.24], [-9.33, -7.59, 21.17], [-9.25, -0.52, 21.18], [-11.16, -3.07, 21.22], [-9.42, -5.72, 21.26], [-11.19, -8.05, 21.18], [-8.41, -5.08, 22.9], [-6.52, -7.5, 22.78], [-2.75, -0.04, 22.84], [-6.56, -2.46, 22.69], [-6.45, -5.58, 22.8], [-8.34, -8.2, 22.74], [-6.71, -0.6, 22.78], [-8.39, -2.99, 22.72], [-0.08, -0.01, 24.77], [-9.47, -2.34, 24.04], [-10.98, -5.15, 24.4], [-9.48, -7.75, 24.15], [-9.3, -0.54, 24.28], [-11.03, -3.25, 24.29], [-9.33, -5.96, 24.47], [-11.24, -8.27, 24.28], [-2.88, -5.12, 6.61], [-12.29, -7.4, 7.19], [-13.76, -9.98, 7.06], [-12.37, -2.45, 7.1], [-12.13, -5.64, 6.9], [-13.92, -8.18, 6.98], [-1.04, -0.71, 6.69], [-2.81, -3.18, 6.97], [-5.57, -0.05, 8.29], [-3.72, -2.51, 8.43], [-5.61, -5.01, 8.39], [-14.95, -7.56, 8.43], [-3.59, -0.6, 8.43], [-5.59, -3.05, 8.44], [-3.86, -5.7, 8.31], [-5.59, -8.08, 8.48], [-2.82, -5.07, 9.97], [-12.09, -7.5, 10.07], [-13.94, -10.08, 10.03], [-12.14, -2.51, 10.06], [-12.0, -5.59, 10.03], [-13.96, -8.1, 10.04], [-1.01, -0.63, 9.97], [-2.81, -2.99, 10.05], [-5.59, -0.0, 11.62], [-3.69, -2.43, 11.62], [-5.56, -5.0, 11.62], [-14.91, -7.57, 11.62], [-3.59, -0.53, 11.62], [-5.55, -3.04, 11.62], [-3.83, -5.7, 11.62], [-5.59, -8.03, 11.62], [-13.98, -5.06, 13.22], [-12.07, -7.49, 13.22], [-13.94, -10.06, 13.22], [-12.12, -2.51, 13.22], [-11.98, -5.58, 13.22], [-13.94, -8.1, 13.22], [-1.04, -0.64, 13.22], [-2.79, -2.98, 13.22], [-5.59, -0.0, 14.82], [-3.69, -2.43, 14.82], [-5.56, -5.0, 14.82], [-14.91, -7.57, 14.82], [-3.59, -0.53, 14.82], [-5.55, -3.04, 14.82], [-3.83, -5.7, 14.82], [-5.59, -8.03, 14.82], [-13.98, -5.06, 16.42], [-12.07, -7.49, 16.42], [-13.94, -10.06, 16.42], [-12.12, -2.51, 16.42], [-11.98, -5.58, 16.42], [-13.94, -8.1, 16.42], [-1.04, -0.64, 16.42], [-2.79, -2.98, 16.42], [-5.59, -0.0, 18.02], [-3.69, -2.43, 18.02], [-5.56, -5.0, 18.02], [-14.91, -7.57, 18.02], [-3.59, -0.53, 18.02], [-5.55, -3.04, 18.02], [-3.83, -5.7, 18.02], [-5.59, -8.03, 18.02], [-13.98, -5.06, 19.63], [-12.08, -7.49, 19.6], [-13.95, -10.05, 19.61], [-12.12, -2.51, 19.62], [-11.98, -5.58, 19.64], [-13.95, -8.09, 19.62], [-1.01, -0.63, 19.67], [-2.78, -2.98, 19.61], [-5.57, -0.01, 21.23], [-3.69, -2.46, 21.2], [-5.57, -5.0, 21.2], [-14.95, -7.54, 21.19], [-3.57, -0.57, 21.22], [-5.56, -3.04, 21.14], [-3.83, -5.67, 21.25], [-5.61, -8.03, 21.19], [-13.98, -5.08, 22.9], [-12.11, -7.57, 22.78], [-14.01, -10.01, 22.76], [-12.11, -2.56, 22.84], [-11.97, -5.67, 22.89], [-13.99, -8.05, 22.82], [-0.99, -0.7, 23.06], [-2.76, -3.01, 22.81], [-5.73, -0.27, 24.5], [-3.77, -2.43, 24.31], [-5.65, -4.72, 24.31], [-15.06, -7.46, 24.3], [-3.72, -0.55, 24.34], [-5.54, -2.88, 24.17], [-4.01, -5.6, 24.42], [-5.59, -8.15, 24.24], [-11.88, -10.06, 47.15], [-12.65, -7.67, 46.58], [-14.25, -9.59, 44.39], [-11.84, -10.08, 42.3], [-12.62, -7.68, 41.53], [-11.85, -10.07, 39.67], [-12.63, -7.67, 38.91], [-14.23, -9.6, 36.8], [-11.84, -10.08, 34.68], [-12.62, -7.68, 33.92], [-11.85, -10.07, 32.06], [-12.63, -7.67, 31.3], [-14.2, -9.62, 29.32], [-6.13, -0.0, 27.14], [-12.08, -7.76, 26.1], [-11.08, -5.73, 47.15], [-11.85, -3.33, 46.58], [-13.45, -5.25, 44.39], [-11.04, -5.75, 42.3], [-11.82, -3.35, 41.53], [-11.05, -5.73, 39.67], [-11.83, -3.34, 38.91], [-13.43, -5.26, 36.8], [-11.04, -5.75, 34.68], [-11.82, -3.35, 33.92], [-11.05, -5.73, 32.06], [-11.83, -3.34, 31.3], [-13.37, -5.26, 29.28], [-11.15, -5.54, 27.02], [-11.69, -3.11, 26.26], [-7.88, -8.61, 47.15], [-8.66, -6.22, 46.58], [-10.25, -8.14, 44.39], [-7.85, -8.63, 42.3], [-8.62, -6.24, 41.53], [-7.86, -8.62, 39.67], [-8.63, -6.23, 38.91], [-10.24, -8.15, 36.8], [-7.85, -8.63, 34.68], [-8.62, -6.24, 33.92], [-7.86, -8.62, 32.06], [-8.63, -6.23, 31.3], [-10.25, -8.14, 29.2], [-7.94, -8.49, 27.07], [-8.7, -6.03, 26.36], [-7.08, -4.28, 47.15], [-7.86, -1.89, 46.58], [-9.45, -3.81, 44.39], [-7.05, -4.3, 42.3], [-7.82, -1.91, 41.53], [-7.06, -4.29, 39.67], [-7.84, -1.89, 38.91], [-9.44, -3.82, 36.8], [-7.05, -4.3, 34.68], [-7.82, -1.91, 33.92], [-7.06, -4.29, 32.06], [-7.84, -1.89, 31.3], [-9.41, -3.75, 29.15], [-6.45, -4.92, 26.74], [-8.51, -0.17, 26.13], [-15.07, -7.17, 47.15], [-4.66, -4.78, 46.58], [-6.26, -6.7, 44.39], [-15.04, -7.19, 42.3], [-4.63, -4.8, 41.53], [-15.05, -7.18, 39.67], [-4.64, -4.78, 38.91], [-6.24, -6.71, 36.8], [-15.04, -7.19, 34.68], [-4.63, -4.8, 33.92], [-15.05, -7.18, 32.06], [-4.64, -4.78, 31.3], [-6.23, -6.77, 29.32], [-14.61, -7.69, 26.79], [-3.78, -5.17, 26.32], [-3.09, -2.84, 47.15], [-3.86, -0.44, 46.58], [-5.46, -2.37, 44.39], [-3.05, -2.86, 42.3], [-3.83, -0.46, 41.53], [-3.07, -2.85, 39.67], [-3.84, -0.45, 38.91], [-5.44, -2.38, 36.8], [-3.05, -2.86, 34.68], [-3.83, -0.46, 33.92], [-3.07, -2.85, 32.06], [-3.84, -0.45, 31.3], [-5.47, -2.52, 28.87], [-2.96, -2.83, 26.8], [-3.58, -0.37, 26.36], [-10.28, -1.39, 47.15], [-5.46, -9.11, 46.58], [-1.46, -0.92, 44.39], [-10.24, -1.41, 42.3], [-5.43, -9.13, 41.53], [-10.26, -1.4, 39.67], [-5.44, -9.12, 38.91], [-1.45, -0.93, 36.8], [-10.24, -1.41, 34.68], [-5.43, -9.13, 33.92], [-10.26, -1.4, 32.06], [-5.44, -9.12, 31.3], [-1.48, -0.86, 29.15], [-10.29, -1.36, 27.34], [-5.97, -7.36, 26.07]], "relaxed_positions_A": [[-8.47, -5.12, 6.61], [-6.7, -7.4, 7.19], [-8.17, -9.98, 7.06], [-6.78, -2.45, 7.1], [-6.54, -5.64, 6.9], [-8.33, -8.18, 6.98], [-6.63, -0.71, 6.69], [-8.41, -3.18, 6.97], [-11.16, -0.05, 8.29], [-9.32, -2.51, 8.43], [-11.2, -5.01, 8.39], [-9.35, -7.56, 8.43], [-9.18, -0.6, 8.43], [-11.18, -3.05, 8.44], [-9.46, -5.7, 8.31], [-11.18, -8.08, 8.48], [-8.41, -5.07, 9.97], [-6.5, -7.5, 10.07], [-8.34, -10.08, 10.03], [-6.55, -2.51, 10.06], [-6.41, -5.59, 10.03], [-8.36, -8.1, 10.04], [-6.6, -0.63, 9.97], [-8.4, -2.99, 10.05], [-11.18, -0.0, 11.62], [-9.28, -2.43, 11.62], [-11.15, -5.0, 11.62], [-9.32, -7.57, 11.62], [-9.19, -0.53, 11.62], [-11.14, -3.04, 11.62], [-9.43, -5.7, 11.62], [-11.18, -8.03, 11.62], [-8.39, -5.06, 13.22], [-6.48, -7.49, 13.22], [-8.35, -10.06, 13.22], [-6.53, -2.51, 13.22], [-6.39, -5.58, 13.22], [-8.35, -8.1, 13.22], [-6.63, -0.64, 13.22], [-8.39, -2.98, 13.22], [-11.18, -0.0, 14.82], [-9.28, -2.43, 14.82], [-11.15, -5.0, 14.82], [-9.32, -7.57, 14.82], [-9.19, -0.53, 14.82], [-11.14, -3.04, 14.82], [-9.43, -5.7, 14.82], [-11.18, -8.03, 14.82], [-8.39, -5.06, 16.42], [-6.48, -7.49, 16.42], [-8.35, -10.06, 16.42], [-6.53, -2.51, 16.42], [-6.39, -5.58, 16.42], [-8.35, -8.1, 16.42], [-6.63, -0.64, 16.42], [-8.39, -2.98, 16.42], [-11.18, -0.0, 18.02], [-9.28, -2.43, 18.02], [-11.15, -5.0, 18.02], [-9.32, -7.57, 18.02], [-9.19, -0.53, 18.02], [-11.14, -3.04, 18.02], [-9.43, -5.7, 18.02], [-11.18, -8.03, 18.02], [-8.39, -5.07, 19.65], [-6.49, -7.49, 19.61], [-8.33, -10.08, 19.62], [-6.53, -2.5, 19.59], [-6.4, -5.59, 19.61], [-8.35, -8.11, 19.6], [-6.63, -0.62, 19.63], [-8.38, -2.99, 19.6], [-5.63, -10.12, 21.35], [-9.3, -2.43, 21.15], [-11.15, -5.04, 21.26], [-9.33, -7.59, 21.18], [-9.24, -0.52, 21.18], [-11.15, -3.06, 21.22], [-9.41, -5.72, 21.27], [-11.19, -8.06, 21.18], [-8.41, -5.09, 22.92], [-6.51, -7.5, 22.78], [-2.75, -0.03, 22.84], [-6.56, -2.46, 22.7], [-6.45, -5.58, 22.8], [-8.34, -8.2, 22.74], [-6.72, -0.6, 22.78], [-8.39, -3.0, 22.74], [-0.1, -0.01, 24.77], [-9.46, -2.34, 24.08], [-10.98, -5.15, 24.42], [-9.49, -7.76, 24.14], [-9.3, -0.54, 24.3], [-11.03, -3.25, 24.3], [-9.33, -5.97, 24.48], [-11.24, -8.27, 24.29], [-2.88, -5.12, 6.61], [-12.29, -7.4, 7.19], [-13.76, -9.98, 7.06], [-12.37, -2.45, 7.1], [-12.13, -5.64, 6.9], [-13.92, -8.18, 6.98], [-1.04, -0.71, 6.69], [-2.81, -3.18, 6.97], [-5.57, -0.05, 8.29], [-3.72, -2.51, 8.43], [-5.61, -5.01, 8.39], [-14.95, -7.56, 8.43], [-3.59, -0.6, 8.43], [-5.59, -3.05, 8.44], [-3.86, -5.7, 8.31], [-5.59, -8.08, 8.48], [-2.82, -5.07, 9.97], [-12.09, -7.5, 10.07], [-13.94, -10.08, 10.03], [-12.14, -2.51, 10.06], [-12.0, -5.59, 10.03], [-13.96, -8.1, 10.04], [-1.01, -0.63, 9.97], [-2.81, -2.99, 10.05], [-5.59, -0.0, 11.62], [-3.69, -2.43, 11.62], [-5.56, -5.0, 11.62], [-14.91, -7.57, 11.62], [-3.59, -0.53, 11.62], [-5.55, -3.04, 11.62], [-3.83, -5.7, 11.62], [-5.59, -8.03, 11.62], [-13.98, -5.06, 13.22], [-12.07, -7.49, 13.22], [-13.94, -10.06, 13.22], [-12.12, -2.51, 13.22], [-11.98, -5.58, 13.22], [-13.94, -8.1, 13.22], [-1.04, -0.64, 13.22], [-2.79, -2.98, 13.22], [-5.59, -0.0, 14.82], [-3.69, -2.43, 14.82], [-5.56, -5.0, 14.82], [-14.91, -7.57, 14.82], [-3.59, -0.53, 14.82], [-5.55, -3.04, 14.82], [-3.83, -5.7, 14.82], [-5.59, -8.03, 14.82], [-13.98, -5.06, 16.42], [-12.07, -7.49, 16.42], [-13.94, -10.06, 16.42], [-12.12, -2.51, 16.42], [-11.98, -5.58, 16.42], [-13.94, -8.1, 16.42], [-1.04, -0.64, 16.42], [-2.79, -2.98, 16.42], [-5.59, -0.0, 18.02], [-3.69, -2.43, 18.02], [-5.56, -5.0, 18.02], [-14.91, -7.57, 18.02], [-3.59, -0.53, 18.02], [-5.55, -3.04, 18.02], [-3.83, -5.7, 18.02], [-5.59, -8.03, 18.02], [-13.98, -5.07, 19.64], [-12.08, -7.49, 19.61], [-13.95, -10.04, 19.62], [-12.11, -2.51, 19.63], [-11.98, -5.59, 19.64], [-13.95, -8.08, 19.63], [-1.0, -0.63, 19.67], [-2.78, -2.99, 19.61], [-5.56, -0.02, 21.24], [-3.68, -2.47, 21.2], [-5.57, -4.99, 21.21], [-14.95, -7.53, 21.2], [-3.56, -0.57, 21.22], [-5.56, -3.03, 21.15], [-3.83, -5.66, 21.26], [-5.61, -8.04, 21.19], [-13.98, -5.09, 22.92], [-12.11, -7.57, 22.79], [-14.01, -10.0, 22.77], [-12.11, -2.57, 22.85], [-11.96, -5.67, 22.89], [-13.99, -8.05, 22.82], [-1.0, -0.7, 23.06], [-2.76, -3.02, 22.81], [-5.74, -0.27, 24.52], [-3.77, -2.42, 24.3], [-5.65, -4.72, 24.31], [-15.06, -7.46, 24.31], [-3.73, -0.54, 24.34], [-5.54, -2.89, 24.16], [-4.01, -5.6, 24.43], [-5.59, -8.16, 24.25], [-11.88, -10.07, 47.18], [-12.65, -7.67, 46.62], [-14.25, -9.6, 44.43], [-11.84, -10.09, 42.33], [-12.62, -7.69, 41.57], [-11.85, -10.08, 39.71], [-12.63, -7.68, 38.94], [-14.23, -9.61, 36.83], [-11.84, -10.09, 34.71], [-12.62, -7.69, 33.95], [-11.85, -10.08, 32.09], [-12.63, -7.68, 31.33], [-14.21, -9.64, 29.35], [-6.13, -0.01, 27.15], [-12.08, -7.76, 26.12], [-11.08, -5.73, 47.18], [-11.85, -3.34, 46.62], [-13.45, -5.26, 44.43], [-11.04, -5.75, 42.33], [-11.82, -3.36, 41.57], [-11.05, -5.74, 39.71], [-11.83, -3.35, 38.94], [-13.43, -5.27, 36.83], [-11.04, -5.75, 34.71], [-11.82, -3.36, 33.95], [-11.05, -5.74, 32.09], [-11.83, -3.35, 31.33], [-13.37, -5.27, 29.31], [-11.15, -5.55, 27.05], [-11.68, -3.12, 26.28], [-7.88, -8.62, 47.18], [-8.66, -6.23, 46.62], [-10.25, -8.15, 44.43], [-7.85, -8.64, 42.33], [-8.62, -6.25, 41.57], [-7.86, -8.63, 39.71], [-8.63, -6.24, 38.94], [-10.24, -8.16, 36.83], [-7.85, -8.64, 34.71], [-8.62, -6.25, 33.95], [-7.86, -8.63, 32.09], [-8.63, -6.24, 31.33], [-10.25, -8.16, 29.23], [-7.92, -8.5, 27.11], [-8.72, -6.05, 26.38], [-7.08, -4.29, 47.18], [-7.86, -1.9, 46.62], [-9.45, -3.82, 44.43], [-7.05, -4.31, 42.33], [-7.82, -1.92, 41.57], [-7.06, -4.3, 39.71], [-7.84, -1.9, 38.94], [-9.44, -3.83, 36.83], [-7.05, -4.31, 34.71], [-7.82, -1.92, 33.95], [-7.06, -4.3, 32.09], [-7.84, -1.9, 31.33], [-9.41, -3.77, 29.17], [-6.46, -4.92, 26.73], [-8.52, -0.16, 26.15], [-15.07, -7.18, 47.18], [-4.66, -4.79, 46.62], [-6.26, -6.71, 44.43], [-15.04, -7.2, 42.33], [-4.63, -4.8, 41.57], [-15.05, -7.19, 39.71], [-4.64, -4.79, 38.94], [-6.24, -6.72, 36.83], [-15.04, -7.2, 34.71], [-4.63, -4.8, 33.95], [-15.05, -7.19, 32.09], [-4.64, -4.79, 31.33], [-6.22, -6.77, 29.34], [-14.61, -7.68, 26.82], [-3.81, -5.17, 26.34], [-3.09, -2.85, 47.18], [-3.86, -0.45, 46.62], [-5.46, -2.37, 44.43], [-3.05, -2.87, 42.33], [-3.83, -0.47, 41.57], [-3.06, -2.85, 39.71], [-3.84, -0.46, 38.94], [-5.44, -2.38, 36.83], [-3.05, -2.87, 34.71], [-3.83, -0.47, 33.95], [-3.06, -2.85, 32.09], [-3.84, -0.46, 31.33], [-5.49, -2.53, 28.86], [-2.96, -2.83, 26.8], [-3.56, -0.37, 26.36], [-10.28, -1.4, 47.18], [-5.46, -9.12, 46.62], [-1.46, -0.93, 44.43], [-10.24, -1.42, 42.33], [-5.43, -9.14, 41.57], [-10.25, -1.41, 39.71], [-5.44, -9.13, 38.94], [-1.45, -0.94, 36.83], [-10.24, -1.42, 34.71], [-5.43, -9.14, 33.95], [-10.25, -1.41, 32.09], [-5.44, -9.13, 31.33], [-1.48, -0.88, 29.18], [-10.28, -1.39, 27.36], [-5.97, -7.36, 26.08]], "largest_force_eV_per_A": 0.046}, "notes_on_the_results": {"warnings": ["The joined cell has rearranged, moving an atom of Mg in BaMg₂P₂ by 1.9 Å, and another search could end elsewhere."]}, "run_times": ["structure search with the learned potential PET-MAD and D3 (297 atoms): 594 s on 16 vCPUs (AMD EPYC).", "r²SCAN+rVV10 potentials and edges of a bulk crystal in our DFT code, 2 runs (5 to 8 atoms): 4 s each on 16 vCPUs (AMD EPYC).", "HSE06 band edges of a bulk crystal in our DFT code, 2 runs (5 to 8 atoms): 8 s each on 16 vCPUs (AMD EPYC).", "r²SCAN+rVV10 relaxation of a slab in our DFT code, 3 runs (105 to 297 atoms): 85 to 719 s each on 16 vCPUs (AMD EPYC, Intel Xeon).", "r²SCAN+rVV10 single point of a slab in our DFT code, 3 runs (105 to 297 atoms): 53 to 277 s each on 16 vCPUs (AMD EPYC, Intel Xeon)."]}